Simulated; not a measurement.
{"series": "Selective deposition: each precursor on a layer of MeSH [methanethiol] on bare TiN(100)", "what_changes": "the precursor", "about": "These values are gathered from the members' own records, and the series may have further members that aren't given here. A pair of members is compared in the methods that have both. The methods disagree on it if two put it in opposite orders, each by more than any stated margin, and it's otherwise too close to tell if one is within that margin. Signs are counted likewise. A percentage is null where the mean size is within the margin. Agreement between methods doesn't show that they're right.", "quantities": [{"quantity": "the whole precursor's adsorption energy on the full layer, in eV", "methods_and_checks": ["Plane-wave PAW DFT on slabs in the DFT code. Learned potentials proposed the structures, r²SCAN+rVV10 converged them, and any other method is a single point on those. Energies have no zero-point terms. Each member has the fastest of its searched reactions, by transition-state theory at 250 °C and 10 Pa, so the sort can change along the series. A product can fall back until its by-product leaves, or until a further step uses it up, which is assumed to take a second. An H atom that splits off an arriving molecule on a metal is assumed not to return. The layer is one packing in a small periodic cell, on an ideal slab, and a missing molecule repeats in every cell. A real layer has a range of gaps, and boundaries and dirt, and can spread aside to make room. A co-reactant can also change it, as by hydrolysing a silane's remaining ligands. So these numbers don't say whether a real film grows. No barrier in a layer has been checked against a measurement. Forty cases on layers were searched again, from another seed and with twice the effort. In r²SCAN+rVV10, 76 bound states moved by 0.06 eV on average (5% of the binding), and three were lower by 0.2 to 0.9 eV. 126 reactions' tops moved by 0.15 eV (13% of their mean distance from the gas's level): 12 were lower by 0.2 to 1.3 eV, and 14 higher by 0.2 to 1.0. So the fastest rate at 250 °C moved over a hundredfold on 17 of 75 faces. Both searches share their potentials and their rules for sites, and can miss the same path. These are calculated steps on ideal slabs, and no forecast of whether or where a film grows, even where the methods agree. A rule that we built on such steps called 22 of 50 published cases of selective deposition rightly (44%), where always saying “no selectivity” gets 25."], "members": [{"member": "Mo(CO)₆ [hexacarbonylmolybdenum]", "r²SCAN+rVV10": -0.42, "rev-vdW-DF2": -0.33, "optB88-vdW": -0.51}, {"member": "MoCl₅ [molybdenum pentachloride]", "note": "It binds more strongly beyond a barrier to its entry. It's held by a transfer of charge, with no bond, and so this depends on its coverage.", "r²SCAN+rVV10": -1.57, "rev-vdW-DF2": -1.14, "optB88-vdW": -1.39}, {"member": "RuO₄ [ruthenium tetroxide]", "rev-vdW-DF2": -1.45, "optB88-vdW": -1.79}]}, {"quantity": "the energy of the fastest reaction's top on the full layer, from the reactants, in eV"}, {"quantity": "the whole precursor's adsorption energy on the layer with one molecule missing, in eV", "methods_and_checks": ["Plane-wave PAW DFT on slabs in the DFT code. Learned potentials proposed the structures, r²SCAN+rVV10 converged them, and any other method is a single point on those. Energies have no zero-point terms. Each member has the fastest of its searched reactions, by transition-state theory at 250 °C and 10 Pa, so the sort can change along the series. A product can fall back until its by-product leaves, or until a further step uses it up, which is assumed to take a second. An H atom that splits off an arriving molecule on a metal is assumed not to return. The layer is one packing in a small periodic cell, on an ideal slab, and a missing molecule repeats in every cell. A real layer has a range of gaps, and boundaries and dirt, and can spread aside to make room. A co-reactant can also change it, as by hydrolysing a silane's remaining ligands. So these numbers don't say whether a real film grows. No barrier in a layer has been checked against a measurement. Forty cases on layers were searched again, from another seed and with twice the effort. In r²SCAN+rVV10, 76 bound states moved by 0.06 eV on average (5% of the binding), and three were lower by 0.2 to 0.9 eV. 126 reactions' tops moved by 0.15 eV (13% of their mean distance from the gas's level): 12 were lower by 0.2 to 1.3 eV, and 14 higher by 0.2 to 1.0. So the fastest rate at 250 °C moved over a hundredfold on 17 of 75 faces. Both searches share their potentials and their rules for sites, and can miss the same path. These are calculated steps on ideal slabs, and no forecast of whether or where a film grows, even where the methods agree. A rule that we built on such steps called 22 of 50 published cases of selective deposition rightly (44%), where always saying “no selectivity” gets 25."], "members": [{"member": "Mo(CO)₆ [hexacarbonylmolybdenum]", "r²SCAN+rVV10": -0.38, "rev-vdW-DF2": -0.31, "optB88-vdW": -0.49}, {"member": "MoCl₅ [molybdenum pentachloride]", "note": "It binds more strongly beyond a barrier to its entry. It's held by a transfer of charge, with no bond, and so this depends on its coverage.", "r²SCAN+rVV10": -1.52, "rev-vdW-DF2": -1.13, "optB88-vdW": -1.36}, {"member": "RuO₄ [ruthenium tetroxide]", "note": "No sound bound state of the whole precursor was found."}]}, {"quantity": "the energy of the fastest reaction's top on the layer with one molecule missing, from the reactants, in eV"}]}